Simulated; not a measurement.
{"series": "Adsorption of RuO4 on α-Al₂O₃(0001)", "what_changes": "how the surface is ended", "about": "These values are gathered from the members' own records, and the series may have further members that aren't given here. A pair of members is compared in the methods that have both. The methods disagree on it if two put it in opposite orders, each by more than any stated margin, and it's otherwise too close to tell if one is within that margin. Signs are counted likewise. A percentage is null where the mean size is within the margin. Agreement between methods doesn't show that they're right.", "quantities": [{"quantity": "adsorption energy, in eV", "methods_and_checks": ["Plane-wave PAW DFT, with one adsorbate in a periodic slab's cell. A learned potential proposed the poses, r²SCAN+rVV10 relaxed the best, and the other functionals took its lowest structure, which they relaxed again on metals and left as it was elsewhere, so another form may be lower in them. Each value is for the lowest structure found in which the adsorbate stays whole, counted from the clean slab and the free adsorbate, and is negative for binding. A member that reacted in every start, or in effect in its lowest structure, is missing. Reactions weren't searched for and no barrier was calculated, so a member with no remark on a lower product may be only metastable too. Members can also differ in their cell, as each one's coverage shows, and unlike surfaces in their slab's thickness and in how fully they're ended."], "members": [{"member": "bare α-Al₂O₃(0001)", "note": "0.7 per nm²; O bonded to the surface's Al at 1.95 Å; its class is unchecked against measurements; its own record has a doubt", "r²SCAN+rVV10": -1.56, "rev-vdW-DF2": -1.4, "RPBE-D3": -1.41, "HSE06-D3": -0.92}, {"member": "fluorinated α-Al₂O₃(0001), with 15.3 bridging F per nm²", "note": "0.7 per nm²; no bond to the surface; its class is unchecked against measurements", "r²SCAN+rVV10": -0.32, "rev-vdW-DF2": -0.23, "RPBE-D3": -0.32, "HSE06-D3": -0.39, "ωB97M-V": -0.31}, {"member": "hydroxylated α-Al₂O₃(0001), with 15.3 bridging OH per nm²", "note": "0.7 per nm²; hydrogen-bonded; its class is unchecked against measurements; its own record has a doubt", "r²SCAN+rVV10": -0.64, "rev-vdW-DF2": -0.5, "RPBE-D3": -0.64, "HSE06-D3": -0.63}], "agreement": {"margin": 0.05, "all methods": {"on_each_member's_sign": {"agree": 3, "disagree": 0}, "on_each_pair's_order": {"agree": 3, "disagree": 0}}, "rev-vdW-DF2 against r²SCAN+rVV10": {"on_each_member's_sign": {"agree": 3, "disagree": 0}, "on_each_pair's_order": {"agree": 3, "disagree": 0}, "mean_difference": 0.13, "mean_absolute_difference_as_percent_of_the_mean_size": 15.5, "mean_absolute_difference_in_changes_between_members_as_percent_of_their_mean_size": 5.6}, "RPBE-D3 against r²SCAN+rVV10": {"on_each_member's_sign": {"agree": 3, "disagree": 0}, "on_each_pair's_order": {"agree": 3, "disagree": 0}, "mean_difference": 0.05, "mean_absolute_difference_as_percent_of_the_mean_size": 6.0, "mean_absolute_difference_in_changes_between_members_as_percent_of_their_mean_size": 12.1}, "HSE06-D3 against r²SCAN+rVV10": {"on_each_member's_sign": {"agree": 3, "disagree": 0}, "on_each_pair's_order": {"agree": 3, "disagree": 0}, "mean_difference": 0.193, "mean_absolute_difference_as_percent_of_the_mean_size": 28.6, "mean_absolute_difference_in_changes_between_members_as_percent_of_their_mean_size": 57.3}}}]}